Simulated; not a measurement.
{"formula": "Y3Ni5Si", "space_group": "Imma", "property": "plasma frequency and Fermi velocity", "method": {"name": "r²SCAN", "program": "The DFT code and BoltzTraP2 26.3.1", "known_error": "In our tests on 28 metals, its plasma frequencies missed the measured ones by 13% in the median and were mostly too high, most of all in the magnets Fe and FeSn, at 1.7 and 2.6 times the measured."}, "notes": ["BoltzTraP2 interpolated the bands from 795 irreducible k-points. The sums over the Fermi surface are at 300 K, without spin–orbit coupling. The plasma frequency is Drude's, unscreened. All electrons are taken to have one mean free path λ, which isn't calculated. Correlations that make electrons heavier are left out."], "values": {"plasma_frequency_eV": 2.76, "rms_fermi_velocity_1e5_m_per_s": 2.83, "resistivity_times_mean_free_path_1e-16_ohm_m2": 19.8, "lowest_plasma_frequency_eV": 2.27, "highest_plasma_frequency_eV": 3.48, "resistivity_times_mean_free_path_along_best_axis_1e-16_ohm_m2": 12.9, "resistivity_times_mean_free_path_along_worst_axis_1e-16_ohm_m2": 27.3}, "structure": {"cell": {"a": 6.958, "b": 11.969, "c": 7.036}, "sites": [["Y", "4e", 0, 0.25, 0.6293], ["Y", "8h", 0, 0.0469, 0.2729], ["Ni", "4c", 0.25, 0.25, 0.25], ["Ni", "16j", 0.1987, 0.1082, 0.9363], ["Si", "4e", 0, 0.25, 0.0379]], "relaxed_in": "r²SCAN", "starting_structure": "a guess, made by putting other elements into a known structure and scaling its cell"}, "ground_state": {"method": "r²SCAN", "program": "dft", "energy_above_hull_meV_per_atom": 49, "magnetic_order": "none"}, "notes_on_the_results": {"notes": ["The plasma frequency is 3.48 eV along a, 2.36 along b and 2.27 along c, with a root mean square of 2.76. On their own k-mesh, these sums have 0.59 states per eV and atom at the Fermi level.", "The resistivity times λ is 12.9 × 10⁻¹⁶ Ω m² along a, 27.2 along b and 27.3 along c, with a harmonic mean of 19.8."]}, "run_times": {"this_property": ["r²SCAN single point with band energies, 8 runs (18 atoms, 144 k-points): from 7 s (bands at 48 k-points) to 36 s (bands at 308 k-points) on 16 vCPUs, summing to 3.6 min.", "BoltzTraP2, band interpolation and Boltzmann transport, 4 runs (18 atoms, 10 bands): from 3 s (129 irreducible k-points) to 6 s (795 irreducible k-points) on 4 vCPUs (Intel Xeon), summing to 18 s.", "Together these used 59 vCPU-minutes."]}}